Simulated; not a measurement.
{"material": "amorphous Si₆₄Y₃₆ oxynitride with 40% N", "family": "silicate, aluminate and oxynitride glasses", "design": {"Al": 0, "Mg": 0, "Sr": 0, "La": 0, "Y": 36, "Sc": 0, "Ta": 0, "Ti": 0, "nitrogen": 40}, "nominal_atomic_percent": {"Si": 25.43, "Y": 14.3, "O": 36.16, "N": 24.11}, "method": "One small cell of this glass, which a learned potential quenched from the melt. r²SCAN in the DFT code relaxed the atoms without spin, in a cell whose volume the potential had set, and HSE06 was run on the result. A gap lies between a cell's highest filled and lowest empty levels at Γ, so tail and defect states count. The formation energy is from the elements' crystals and O₂ and N₂ molecules, with no correction. The quench is many orders of magnitude faster than any real melt's, and the glass has no hydrogen or pores, so a deposited film may be denser or lighter. This composition may crystallise, unmix or lose nitrogen when it is really melted.", "check_against_measurements": "None of these values has been checked against measurements.", "atoms_in_the_cell": {"N": 19, "O": 28, "Si": 20, "Y": 11}, "shows_crystalline_order": false, "formation_energy_ev_per_atom": -2.436, "r2scan_gap_ev": 3.581, "hse06_gap_ev": 4.504, "relaxation": {"converged": true, "steps": 8, "energy_change_ev": -0.145, "largest_force_left_ev_per_angstrom": 0.023}, "structure_from_the_learned_potential": {"cubic_cell_side_angstrom": 10.024, "positions_angstrom": {"N": [[6.447, 4.374, 9.765], [1.933, 3.69, 1.429], [3.003, 0.18, 4.979], [5.299, 0.936, 2.943], [5.187, 6.137, 7.915], [4.69, 5.699, 5.068], [2.134, 3.916, 4.322], [2.506, 5.951, 6.756], [0.723, 9.976, 2.345], [6.895, 5.84, 2.293], [4.389, 3.641, 3.219], [8.943, 7.755, 2.469], [7.978, 0.399, 2.0], [2.081, 8.096, 8.53], [6.42, 2.748, 4.906], [3.411, 0.383, 7.881], [6.29, 8.438, 1.312], [5.686, 2.4, 7.888], [8.409, 2.155, 9.003]], "O": [[6.857, 3.114, 2.212], [7.858, 6.912, 5.829], [4.004, 3.057, 5.948], [9.116, 9.527, 4.419], [0.753, 7.966, 6.131], [0.343, 5.526, 3.041], [1.189, 3.323, 9.047], [1.808, 7.452, 1.557], [6.735, 8.392, 8.132], [7.592, 4.254, 7.31], [3.581, 2.146, 9.831], [8.318, 7.007, 0.099], [2.682, 1.576, 2.899], [5.47, 0.329, 9.582], [0.145, 6.11, 8.018], [0.207, 2.065, 6.604], [8.835, 4.287, 1.013], [9.603, 4.716, 5.257], [6.235, 8.695, 3.856], [3.432, 9.042, 2.613], [2.582, 9.76, 0.346], [9.994, 2.752, 3.403], [4.354, 8.168, 6.47], [0.618, 0.581, 8.825], [5.349, 0.543, 6.114], [3.511, 4.539, 9.271], [4.661, 6.418, 0.514], [8.516, 0.129, 7.321]], "Si": [[1.988, 9.032, 1.7], [7.101, 3.229, 8.524], [1.381, 7.112, 7.375], [7.586, 7.274, 1.577], [3.722, 0.416, 3.456], [6.472, 9.698, 2.529], [0.473, 4.208, 3.95], [9.177, 9.42, 2.708], [9.461, 1.336, 7.858], [4.947, 5.284, 9.367], [2.03, 9.723, 8.812], [4.558, 1.398, 8.79], [2.781, 3.208, 2.784], [3.819, 4.249, 4.784], [4.131, 6.424, 6.568], [3.87, 9.761, 6.319], [2.56, 3.412, 9.916], [5.774, 2.572, 3.308], [5.432, 2.244, 6.181], [7.23, 4.455, 1.336]], "Y": [[9.684, 7.107, 4.543], [7.196, 4.862, 5.166], [0.323, 6.067, 0.909], [9.823, 2.324, 1.104], [7.708, 6.398, 8.089], [7.192, 9.059, 5.924], [0.837, 0.971, 4.613], [7.544, 9.819, 9.578], [4.902, 7.008, 2.693], [4.639, 8.22, 9.151], [1.025, 4.219, 7.062]]}}, "structure_relaxed_by_dft": {"cubic_cell_side_angstrom": 10.024, "positions_angstrom": {"N": [[6.426, 4.352, 9.759], [1.944, 3.656, 1.422], [2.979, 0.14, 5.001], [5.286, 0.931, 2.959], [5.174, 6.145, 7.943], [4.726, 5.678, 5.086], [2.163, 3.951, 4.292], [2.502, 5.954, 6.732], [0.691, 10.013, 2.319], [6.906, 5.838, 2.277], [4.406, 3.621, 3.229], [8.952, 7.765, 2.416], [7.954, 0.375, 1.976], [2.153, 8.092, 8.519], [6.411, 2.734, 4.913], [3.422, 0.379, 7.905], [6.243, 8.423, 1.315], [5.699, 2.384, 7.876], [8.424, 2.171, 8.99]], "O": [[6.882, 3.123, 2.236], [7.828, 6.9, 5.822], [3.99, 3.052, 5.955], [9.124, 9.518, 4.399], [0.677, 7.957, 6.211], [0.356, 5.559, 3.049], [1.249, 3.184, 9.039], [1.789, 7.515, 1.51], [6.721, 8.391, 8.104], [7.578, 4.252, 7.286], [3.684, 2.169, 9.893], [8.263, 7.037, 0.071], [2.666, 1.585, 2.969], [5.502, 0.333, 9.601], [0.198, 6.086, 8.106], [0.231, 2.056, 6.597], [8.831, 4.306, 0.994], [9.654, 4.741, 5.273], [6.258, 8.697, 3.853], [3.413, 9.07, 2.609], [2.549, 9.827, 0.341], [10.002, 2.805, 3.394], [4.339, 8.155, 6.476], [0.57, 0.505, 8.79], [5.327, 0.533, 6.101], [3.474, 4.536, 9.221], [4.644, 6.361, 0.535], [8.471, 0.165, 7.315]], "Si": [[1.98, 9.089, 1.695], [7.106, 3.226, 8.509], [1.395, 7.108, 7.4], [7.563, 7.286, 1.564], [3.713, 0.416, 3.49], [6.45, 9.697, 2.516], [0.501, 4.245, 3.955], [9.161, 9.43, 2.688], [9.464, 1.338, 7.834], [4.92, 5.261, 9.367], [2.029, 9.716, 8.809], [4.581, 1.386, 8.806], [2.79, 3.21, 2.795], [3.834, 4.24, 4.786], [4.138, 6.419, 6.572], [3.864, 9.741, 6.339], [2.593, 3.38, 9.922], [5.786, 2.556, 3.307], [5.417, 2.23, 6.182], [7.225, 4.45, 1.322]], "Y": [[9.692, 7.128, 4.556], [7.23, 4.827, 5.127], [0.265, 6.167, 0.94], [9.853, 2.36, 1.095], [7.682, 6.403, 8.068], [7.179, 9.07, 5.919], [0.834, 0.993, 4.589], [7.564, 9.816, 9.537], [4.913, 6.969, 2.688], [4.651, 8.201, 9.182], [1.036, 4.233, 7.116]]}}, "run_times": ["a learned potential's quench at 7 K/ps in LAMMPS, 4 melts to a run, 4 runs (400 to 403 atoms): 4,928 to 5,048 s each on 4 vCPUs (AMD EPYC).", "a learned potential's quench of 6 small cells in LAMMPS (78 atoms): 287 s on 4 vCPUs (AMD EPYC).", "r²SCAN relaxation, 6 runs (78 to 83 atoms): 33 to 66 s each on 16 vCPUs (AMD EPYC).", "r²SCAN single point, 6 runs (78 to 83 atoms): 8 to 13 s each on 16 vCPUs (AMD EPYC, Intel Xeon).", "HSE06 single point, 6 runs (78 to 83 atoms): 14 to 24 s each on 16 vCPUs (AMD EPYC, Intel Xeon)."]}